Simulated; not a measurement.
{"reaction": "RuO4 + HCHO → RuO2(HCOO)(OH)", "what": "[3+2] addition in the gas: the H–HCO bond of HCHO splits between two oxo ligands, which reduces the Ru.", "abbreviations": {"HCOO": "formate"}, "about": "One reaction of two uncharged molecules in the gas. The first is a precursor for atomic layer or chemical vapour deposition, a fragment of one or the product of its earlier exchanges, and the other a co-reactant, etchant, by-product or radical that it may meet. Such reactions run where doses overlap, and are only analogues of those on a surface. The reaction was listed by rule, so the same pair may react faster in another way, and its molecules may never have been made. Each is taken as a monomer, though some, such as BH3 and many of Al's, dimerise. Formulas show which atoms are joined, and no multiple bonds.", "method": {"program": "PySCF 2.15.1, in Gaussian basis sets with density fitting. Elements beyond Kr have scalar-relativistic core potentials, and lighter ones no relativity.", "search": "The learned potential OrbMol-v2 searched each molecule's shapes, conformers and spins. It sought the path from random guesses with the bonds half made, and by drawing the free molecules together, and followed each saddle down on both sides. Isomers of one complex are taken to interconvert freely.", "structures": "The lowest few forms of each molecule and the lowest path's saddles were relaxed in ωB97X-D3(BJ), in def2-TZVP with def2-SVP on C and H. So were that path's intermediates, and the reactants' complex and the deepest one where the potential binds them by over 34 kJ/mol, in one whole spin. That functional also gave the harmonic vibrations (by finite differences), the dipoles, the Mayer bond orders and the Hirshfeld charges, whose free atoms are spherical, spin-restricted Hartree–Fock ones.", "energies": "Single points on those structures in def2-TZVPD, with no counterpoise correction. ωB97M-V is the main method, and each molecule has the spin that is lowest in it. Open shells are unrestricted, and so is a singlet saddle, pair's complex or molecule with a partly filled d shell, where ωB97X-D3(BJ) finds that lower. Those states were tested for stability only in that functional, from which the others start. The d⁰ molecules of Cr, Ru and Os were tested too, unless a doubt says otherwise, but are taken as open shells only where all four functionals prefer that by 8 kJ/mol or more, since exact exchange favours it. Other singlet molecules are restricted and untested. r²SCAN has no exact exchange, and usually puts barriers too low. Spin–orbit coupling is left out, but for the levels of free O, OH and halogen atoms, which are from separate first-order PBE0 runs in our DFT code.", "CCSD(T)": "On restricted Hartree–Fock orbitals with a frozen core, in def2-TZVPP, plus MP2's change on going to def2-QZVPP. It isn't extrapolated to a complete basis. Transition metals' outer s and p shells, and the d shells of Ga to Br and In to I, are correlated in these valence bases with no counterpoise correction, which overbinds their saddles and complexes (by up to 26 kJ/mol, or 39%, in a few tests in MP2).", "thermal_terms": "Ideal gases at 1 bar, of rigid rotors with unscaled harmonic vibrations, each in one conformer. The entropy of modes under about 100 cm⁻¹ is damped by Grimme's formula. All the methods share these terms.", "rates": "Transition-state theory from the free reactants over each saddle, with Eckart's tunnelling. That is in series with their meeting, as hard spheres 5 Å across, and with the products' parting, by detailed balance with such a meeting (or for a single product, with its falling apart at kT/h). They're forward rates, in the limit of high pressure, with any complex in a steady state. An error of 10 kJ/mol changes one eightfold at 300 °C. The shared entropies' error can be tenfold too, and isn't in the spread."}, "known_errors": ["Against measurements on small molecules, ωB97M-V missed three of our five marks. Its reaction enthalpies are off by 7 kJ/mol on average (8%) in 27 cases with no transition metal, which passed, and by 20 (24%) in 14 with one, which missed. Its 16 rates of abstraction are off threefold on average, which passed. Its 12 other rates are off twentyfold, and their changes between like cases by 106%, which missed. The worst are its only two of transition metals: Ti(NMe2)4 with NH3 is ten million times too slow, for no known reason, and Fe(CO)4 with H2, which changes spin, 20,000 times too fast. Its 20 activation energies are off by 7 kJ/mol (42%), which missed. In that order CCSD(T), which lacks that Ti case, is off by 6%, 16%, elevenfold, eightfold and 21%. Four more cases have no calculated rate. Nearly all the rates are of silanes and germanes, and none is of Mo, W, Ru, Rh or Ir, nor of an exchange between centres, a silylation, an addition to an oxo or a transfer of O.", "In 47 random cases with a rate, most of them small, a separate search from other random starts gave one over ten times higher in 1 (2%), by 300,000 times, and over ten times lower in 2.", "DFT refines only the potential's lowest saddle for a stage, unless that fails. "], "molecules": {"RuO4": {"spin": "singlet", "charges_e": ["Ru +1.07"], "dipole_D": 0.0, "symmetry_number": 12}, "HCHO": {"spin": "singlet", "reacting_bonds": ["H–C 1.12 Å, order 0.94"], "dipole_D": 2.44, "symmetry_number": 2}, "RuO2(HCOO)(OH)": {"spin": "singlet", "reacting_bonds": ["H–O 0.97 Å, order 0.94", "C–O 1.20 Å, order 1.90"], "charges_e": ["Ru +0.90", "C +0.18"], "dipole_D": 2.63, "symmetry_number": 1}}, "the_parted_bond_in_the_product": "H–C 3.58 Å, order 0.00", "reaction_enthalpy_at_298_K_kJ_mol": {"ωB97M-V": -325.0, "PW6B95-D3(BJ)": -282.8, "PBE0-D3(BJ)": -276.3, "r²SCAN-D4": -203.9, "CCSD(T)": -232.2, "range": "121.1 kJ/mol, 46% of their mean size", "signs": "agree"}, "of_which_zero_point_kJ_mol": 12.4, "reaction_entropy_at_298_K_J_mol_K": -133.8, "ωB97M-V_reaction_free_energy_at_1_bar_kJ_mol": {"100 °C": -274.7, "200 °C": -261.1, "300 °C": -247.6, "400 °C": -234.4}, "paths": [{"whole_spin": "singlet", "tries": 192, "path": "The lowest found. A lower one may exist.", "stages": [{"saddle_between": "the reactants' complex and the product, by descents in DFT", "imaginary_mode_cm-1": "1118i", "enthalpy_over_the_free_reactants_at_298_K_kJ_mol": {"ωB97M-V": 50.3, "PW6B95-D3(BJ)": 35.8, "PBE0-D3(BJ)": 27.3, "r²SCAN-D4": 11.6, "range": "38.7 kJ/mol, 124% of their mean size", "signs": "agree"}, "of_which_zero_point_kJ_mol": -7.9, "entropy_at_298_K_J_mol_K": -127.2, "parting": ["H–C 1.24 Å, order 0.64"], "forming": ["H–O 1.37 Å, order 0.32", "C–O 2.41 Å, order 0.12"], "charge_on_the_first_reactants_atoms_e": -0.16, "spin_on_them": -0.37, "structure_Å": "Ru 0.00 0.00 0.00; O 0.07 1.12 1.22; O -1.50 -0.44 -0.54; O 0.98 0.48 -1.30; O 0.95 -1.40 0.40; C 2.77 -1.13 -1.45; H 1.95 -1.34 -0.54; H 3.58 -0.41 -1.16; O 2.73 -1.75 -2.45"}]}], "rates": {"°C": [100, 200, 300, 400], "log10_rate_constant_cm3_per_molecule_and_s": {"ωB97M-V": [-19.8, -18.3, -17.2, -16.5], "PW6B95-D3(BJ)": [-17.8, -16.7, -15.9, -15.3], "PBE0-D3(BJ)": [-16.6, -15.7, -15.1, -14.7], "r²SCAN-D4": [-14.4, -14.0, -13.7, -13.5], "range": [5.4, 4.3, 3.5, 3.0]}, "ωB97M-V_log10_chance_per_collision": [-10.4, -9.0, -8.0, -7.2], "ωB97M-V_limited_at_300_°C_by": "a saddle", "ωB97M-V_tunnelling_factor_at_the_highest_saddle": [2.4, 1.7, 1.4, 1.3]}, "doubts": ["A single product has to lose its energy in collisions, so at a reactor's low pressure the rate can be far lower, or the product may fall apart in another way.", "Some of these results are doubtful; see the notes after them."], "notes_on_the_results": {"doubts": ["The singlet saddle mixes spins (⟨S²⟩ is 0.34 in ωB97M-V, for 0), so one determinant describes it poorly, and nothing was projected out.", "On the potential the singlet saddle's descent towards the reactants stops in a strained form, about 23 kJ/mol over them. The way between the two wasn't sought, so the barrier may be higher."]}, "run_times": ["search over shapes, conformers and spins, with the learned potential OrbMol-v2, 3 runs (4 to 9 atoms): 11 to 46 s each on 4 vCPUs (AMD EPYC, Intel Xeon).", "ωB97X-D3(BJ) relaxations and vibrations, and single points in four functionals, in PySCF, 3 runs (5 to 9 atoms): 175 to 1,691 s each on 8 vCPUs (AMD EPYC, Intel Xeon).", "ωB97X-D3(BJ) relaxations and vibrations, and single points in four functionals, in PySCF (4 atoms): 22 s on 4 vCPUs (AMD EPYC).", "search for a reaction's path, with the learned potential OrbMol-v2, 2 runs (9 atoms): 201 to 327 s each on 16 vCPUs (AMD EPYC).", "ωB97X-D3(BJ) saddle search and vibrations, and single points in four functionals, in PySCF (9 atoms): 2,528 s on 8 vCPUs (AMD EPYC).", "CCSD(T) in a triple-zeta basis, and MP2 in that and a quadruple-zeta one, in PySCF (5 atoms): 329 s on 8 vCPUs (AMD EPYC).", "CCSD(T) in a triple-zeta basis, and MP2 in that and a quadruple-zeta one, in PySCF (4 atoms): 10 s on 4 vCPUs (AMD EPYC).", "search for forms with the ligands in other places, with the learned potential OrbMol-v2 (9 atoms): 17 s on 4 vCPUs (AMD EPYC).", "CCSD(T) in a triple-zeta basis, and MP2 in that and a quadruple-zeta one, in PySCF (9 atoms): 1,628 s on 16 vCPUs (AMD EPYC)."]}